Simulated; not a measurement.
{"material": "amorphous Si₃₉La₃₀Ta₂₂Ti₉ oxide", "family": "silicate, aluminate and oxynitride glasses", "design": {"Al": 0, "Mg": 0, "Sr": 0, "La": 30, "Y": 0, "Sc": 0, "Ta": 22, "Ti": 9, "nitrogen": 0}, "nominal_atomic_percent": {"Si": 13.18, "La": 10.13, "Ta": 7.43, "Ti": 3.04, "O": 66.22}, "method": "One small cell of this glass, which a learned potential quenched from the melt. r²SCAN in the DFT code relaxed the atoms without spin, in a cell whose volume the potential had set, and HSE06 was run on the result. A gap lies between a cell's highest filled and lowest empty levels at Γ, so tail and defect states count. The formation energy is from the elements' crystals and O₂ and N₂ molecules, with no correction. The quench is many orders of magnitude faster than any real melt's, and the glass has no hydrogen or pores, so a deposited film may be denser or lighter. This composition may crystallise or unmix when it is really melted.", "check_against_measurements": "None of these values has been checked against measurements.", "atoms_in_the_cell": {"La": 8, "O": 53, "Si": 11, "Ta": 6, "Ti": 2}, "shows_crystalline_order": false, "formation_energy_ev_per_atom": -3.209, "r2scan_gap_ev": 3.646, "hse06_gap_ev": 4.852, "relaxation": {"converged": true, "steps": 9, "energy_change_ev": -0.271, "largest_force_left_ev_per_angstrom": 0.03}, "structure_from_the_learned_potential": {"cubic_cell_side_angstrom": 10.518, "positions_angstrom": {"La": [[0.473, 1.336, 7.87], [3.039, 10.465, 0.675], [5.725, 1.156, 2.985], [6.023, 1.774, 9.523], [10.213, 7.49, 0.324], [5.744, 7.426, 2.58], [5.025, 3.56, 5.847], [0.751, 8.33, 6.477]], "O": [[7.959, 1.475, 0.75], [7.475, 10.012, 9.292], [2.222, 3.594, 0.96], [3.432, 2.107, 6.998], [4.948, 9.464, 3.592], [9.557, 1.534, 3.452], [6.253, 5.555, 6.584], [5.458, 3.788, 3.402], [5.304, 2.827, 0.989], [9.892, 9.326, 4.631], [0.747, 3.416, 6.417], [6.708, 5.162, 1.338], [4.252, 7.532, 6.796], [9.514, 9.652, 1.118], [3.725, 7.04, 4.166], [2.518, 9.561, 4.803], [7.82, 6.267, 4.068], [2.17, 5.085, 3.075], [2.118, 10.283, 7.475], [8.753, 5.992, 10.181], [1.335, 3.645, 8.977], [1.434, 1.396, 10.187], [1.259, 6.234, 7.634], [7.689, 3.669, 10.022], [10.173, 3.183, 0.533], [1.355, 1.485, 4.702], [1.804, 8.598, 10.248], [9.153, 1.828, 8.994], [9.044, 2.157, 6.057], [3.815, 7.008, 9.379], [3.868, 4.729, 7.884], [6.654, 2.533, 7.394], [2.876, 4.871, 5.537], [6.208, 8.027, 5.044], [1.115, 6.715, 4.752], [7.64, 0.104, 6.777], [7.667, 10.119, 2.78], [4.125, 0.518, 9.015], [6.216, 5.773, 9.29], [3.85, 8.171, 1.23], [9.76, 9.497, 7.936], [6.62, 1.829, 5.002], [7.213, 8.068, 0.916], [10.022, 7.052, 2.531], [3.314, 0.969, 2.947], [7.515, 8.092, 7.436], [4.247, 5.244, 1.544], [10.071, 4.374, 4.0], [4.593, 10.281, 6.46], [1.095, 10.284, 2.653], [9.352, 6.806, 5.929], [5.719, 0.021, 0.841], [2.012, 6.223, 0.661]], "Si": [[5.474, 4.168, 1.844], [2.945, 7.5, 0.095], [2.124, 0.311, 3.826], [7.352, 5.261, 10.307], [7.494, 1.638, 6.328], [1.165, 2.95, 10.452], [3.561, 0.55, 7.475], [2.645, 5.011, 1.562], [2.509, 5.985, 4.385], [8.136, 9.528, 7.868], [8.829, 2.534, 10.387]], "Ta": [[7.412, 6.871, 5.904], [10.357, 2.709, 4.769], [7.532, 9.883, 0.74], [1.975, 4.605, 7.373], [4.362, 8.775, 5.273], [9.627, 10.206, 3.058]], "Ti": [[9.749, 6.239, 4.072], [4.869, 6.277, 8.094]]}}, "structure_relaxed_by_dft": {"cubic_cell_side_angstrom": 10.518, "positions_angstrom": {"La": [[0.402, 1.324, 7.884], [3.033, 10.463, 0.619], [5.768, 1.172, 2.927], [6.081, 1.729, 9.474], [10.163, 7.486, 0.502], [5.736, 7.402, 2.576], [5.066, 3.586, 5.803], [0.797, 8.357, 6.451]], "O": [[7.94, 1.49, 0.793], [7.583, 9.94, 9.345], [2.203, 3.568, 0.993], [3.403, 2.15, 6.967], [4.976, 9.455, 3.605], [9.582, 1.576, 3.387], [6.24, 5.565, 6.614], [5.447, 3.776, 3.352], [5.292, 2.81, 0.926], [9.947, 9.529, 4.716], [0.753, 3.386, 6.389], [6.71, 5.154, 1.344], [4.317, 7.554, 6.807], [9.528, 9.681, 1.096], [3.71, 7.055, 4.214], [2.524, 9.569, 4.78], [7.78, 6.1, 4.178], [2.211, 5.087, 3.091], [2.096, 10.315, 7.437], [8.752, 6.02, 10.201], [1.347, 3.648, 8.994], [1.396, 1.393, 10.186], [1.324, 6.139, 7.581], [7.681, 3.68, 10.027], [10.156, 3.201, 0.528], [1.4, 1.513, 4.616], [1.77, 8.579, 10.271], [9.079, 1.822, 9.019], [9.058, 2.081, 6.025], [3.738, 6.979, 9.359], [3.916, 4.712, 7.891], [6.668, 2.574, 7.341], [2.886, 4.864, 5.544], [6.24, 8.035, 5.029], [1.106, 6.691, 4.762], [7.546, 0.12, 6.853], [7.706, 10.096, 2.795], [4.123, 0.546, 8.971], [6.203, 5.79, 9.32], [3.869, 8.148, 1.205], [9.769, 9.554, 7.841], [6.628, 1.807, 4.965], [7.28, 8.038, 0.964], [9.862, 7.25, 2.744], [3.352, 0.924, 2.892], [7.536, 8.086, 7.459], [4.242, 5.23, 1.488], [10.076, 4.336, 3.994], [4.549, 10.318, 6.404], [1.1, 10.264, 2.623], [9.354, 6.917, 5.898], [5.734, 10.498, 0.829], [1.984, 6.209, 0.698]], "Si": [[5.463, 4.151, 1.788], [2.907, 7.482, 0.103], [2.144, 0.303, 3.77], [7.363, 5.271, 10.311], [7.484, 1.631, 6.307], [1.144, 2.952, 10.46], [3.529, 0.592, 7.44], [2.644, 4.997, 1.569], [2.503, 5.982, 4.415], [8.151, 9.527, 7.868], [8.804, 2.538, 10.42]], "Ta": [[7.38, 6.875, 5.929], [10.379, 2.692, 4.762], [7.554, 9.841, 0.777], [2.027, 4.524, 7.364], [4.352, 8.796, 5.258], [9.653, 10.233, 3.074]], "Ti": [[9.692, 6.214, 4.151], [4.853, 6.29, 8.119]]}}, "run_times": ["a learned potential's quench at 7 K/ps in LAMMPS, 4 melts to a run, 4 runs (397 to 400 atoms): 3,962 to 4,023 s each on 4 vCPUs (AMD EPYC).", "a learned potential's quench of 6 small cells in LAMMPS (80 atoms): 267 s on 4 vCPUs (AMD EPYC).", "r²SCAN relaxation, 6 runs (80 atoms): 61 to 146 s each on 16 vCPUs (AMD EPYC).", "r²SCAN single point, 6 runs (80 atoms): 8 to 13 s each on 16 vCPUs (AMD EPYC).", "HSE06 single point, 6 runs (80 atoms): 22 to 55 s each on 16 vCPUs (AMD EPYC)."]}